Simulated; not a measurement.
{"formula": "CsGeON", "space_group": "Pca2_1", "property": "Bader charges", "method": {"name": "r²SCAN, with Bader's analysis of the density", "program": "our DFT code", "known_error": "In our tests on over 100 crystals, our DFT code's and VASP's mean charges of an element differed by 0.01 e in the median, and by about 0.3 e at most, in perchlorates, where our DFT code's match a calculation with all the electrons."}, "notes": ["A Bader charge is not an oxidation state: in a salt it's usually smaller, and in an alloy it also counts how the atoms share the space.", "Our own script averages the atoms' charges, and gives any maximum of the density on a bond between two like atoms of a non-metal or metalloid to those atoms.", "The remaining notes are on the crystal's structure and ground state.", "The gap in r²SCAN is typically 20 to 30% too narrow, by our tests."], "values": {"mean_charges_e": {"Cs": 0.82, "Ge": 2.2, "O": -1.36, "N": -1.66}, "mean_basin_volumes_Å3": {"Cs": 33.0, "Ge": 8.8, "O": 16.9, "N": 15.6}}, "structure": {"cell": {"a": 5.871, "b": 9.493, "c": 5.325}, "sites": [["Cs", "4a", 0.0292, 0.1525, 0], ["Ge", "4a", 0.0958, 0.5762, 0.0309], ["O", "4a", 0.0427, 0.7553, 0.9987], ["N", "4a", 0.1285, 0.5304, 0.3726]], "relaxed_in": "r²SCAN", "starting_structure": "a guess, made by putting other elements into another crystal's structure, and relaxing or resizing it with learned potentials"}, "ground_state": {"method": "r²SCAN", "program": "our DFT code", "energy_above_hull_meV_per_atom": 0, "magnetic_order": "none"}, "run_times": {"this_property": ["Our DFT code, r²SCAN single point with Bader charges (16 atoms, 144 k-points): 57 s on 4 vCPUs (Intel Xeon)."]}}